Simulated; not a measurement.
{"formula": "FrRb4I5", "space_group": "R-3m", "property": "orbital make-up of the electronic states", "method": {"name": "r²SCAN+rVV10, with Löwdin's projections of the states", "program": "our DFT code", "known_error": "In our tests on 61 crystals, our DFT code and VASP agreed within 0.05 eV on a centre and 1 point on a share nine times in ten, but another choice of orbitals often changes a share by 10 to 60% of itself, and typically moves a centre by 0.1 eV, or by 0.3 for an early metal's d and 0.7 for a metal's p."}, "notes": ["Our DFT code projects the states on free atoms' orbitals, made orthogonal by Löwdin's method, and our own script averages over energy, so counts and shares are approximate.", "A shell's centre is the mean energy of the middle 80% of its filled states, over all its element's atoms, and its marks are the means around their 10% and 90% points. Its count includes its share of the bonds, so a formally empty shell has one too.", "Energies are from the valence-band top, and states are counted down to −17 eV. A shell may have gaps between its marks, so its centre is a mean and needn't be a level. Weight in a distant band can pull a mark far out, and the centre too.", "The shares of the highest filled and the lowest empty state are means over any states that are degenerate with them. Those within 0.3 eV can differ, since a flatter band nearby can outweigh that state.", "These states are calculated without spin–orbit coupling, which would split I 5p and Rb 4p.", "The remaining notes are on the crystal's structure and ground state.", "Nearly all the compounds of Fr from which the hull is built are copies of like elements' compounds, so a missing competing phase is likelier than usual.", "The gap of a halide in r²SCAN+rVV10 is typically 25 to 35% too narrow, by our tests.", "With spin–orbit coupling a gap in r²SCAN+rVV10 is usually too narrow, so it needn't be nearer the real one than the gap without."], "caution": "Some of these results are doubtful; see the notes after them.", "values": {"filled_shells": {"Rb 4p": {"electrons_per_atom": 6.0, "centre_eV": -9.38, "lower_mark_eV": -9.5, "upper_mark_eV": -9.2}, "I 5p": {"electrons_per_atom": 5.7, "centre_eV": -0.43, "lower_mark_eV": -0.8, "upper_mark_eV": -0.2}}, "shares_within_0.3_eV_of_the_valence_band_top_percent": {"I 5p": 98, "the rest": 2}, "shares_within_0.3_eV_of_the_conduction_band_bottom_percent": {"I 5p": 3, "the rest": 97}, "shares_of_the_highest_filled_state_percent": {"I 5p": 99, "the rest": 1}, "shares_of_the_lowest_empty_state_percent": {"I 5p": 1, "the rest": 99}}, "structure": {"cell": {"a": 5.22, "c": 64.474}, "sites": [["Fr", "3a", 0, 0, 0], ["Rb", "6c", 0, 0, 0.1989], ["Rb", "6c", 0, 0, 0.4033], ["I", "3b", 0, 0, 0.5], ["I", "6c", 0, 0, 0.1022], ["I", "6c", 0, 0, 0.2955]], "relaxed_in": "r²SCAN+rVV10", "starting_structure": "a guess, made by putting other elements into another crystal's structure, with its cell estimated from like compounds, by learned potentials and a fit to DFT's volumes"}, "ground_state": {"method": "r²SCAN+rVV10", "program": "our DFT code", "energy_above_hull_meV_per_atom": 13, "magnetic_order": "none"}, "notes_on_the_results": {"notes": ["The highest energy at which Rb 4p holds most of the states is −9.14 eV, and the next band begins 3.10 eV above that.", "The rest of the states lies in shells that aren't named, such as most elements' outer s, or in no orbital, as between the atoms. At the conduction-band bottom it is so large that the named shells are a poor description. Most metals' empty p shells aren't projected on, so their neighbours' counts and shares take in part of that weight."]}, "run_times": {"this_property": ["Our DFT code, r²SCAN+rVV10 single point with density of states (10 atoms, 6×6×6 k-mesh, 12×12×12 k-mesh for the density of states): 2.2 min on 16 vCPUs (Intel Xeon)."]}}